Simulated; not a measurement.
{"material": "R-3m RbErS₂(0001) on I4₁/a SrMoO₄(112)", "family": "junctions of semiconductors and insulators", "design": {"substrate": "SrMoO4", "film": "RbErS2", "fit": 1}, "method": "One abrupt interface between two stoichiometric slabs in vacuum, at 0 K, with the film strained to the substrate. Indices are on the axes of each space group's standard setting. Each crystal was relaxed beforehand in r²SCAN+rVV10 in VASP. The learned potential PET-MAD ranked its faces and endings, and with D3 chose the arrangement, and but for magnetic metals and some other magnets set the film's thinning and inner displacements and each slab's far face, which DFT holds as they are. r²SCAN+rVV10 in our DFT code (PAW, 480 eV, dipole correction) relaxed up to 6 Å on each side of the interface, and the same atoms of each slab alone, for up to three pairs of endings. The values are those of the pair with the highest work of separation less the cost of its two cuts, which is the potential's less what the bare slabs gain in DFT. Band edges are those of the unstrained bulk crystals in HSE06, plus any spin–orbit shift from r²SCAN in VASP, lined up by the atoms' potentials in each slab's middle, and followed to the interface along any field there.", "check_against_measurements": {"summary": "The valence offsets were compared with published measurements on 103 pairs, whatever face was measured, and the conduction offsets on 40, many of them derived from measured gaps. They were 0.91 and 0.93 eV off (root mean square). Half of the valence offsets were within 0.38 eV, but 19 missed by over 1 eV, and the worst by 3.9 eV. Sorted afterwards, those with a face that is said to be made neutral by a partly filled plane, or with a warning of a field, did no better than predicting no change, and those with a gap of over 6 eV were about 1.2 eV off. The work and the dipole are unchecked. About a fifth of the library was added after this comparison: most of its magnets, ordered alloys and semimetals, every crystal of over 24 atoms, and those with Pr, Nd or a noble gas.", "properties": {"valence offset": {"bar": "missed, with a mean error in a change of 0.92 eV, against a bar of 0.35 and 1.76 for predicting no change", "least_change_taken_as_resolved": "0.95 eV"}, "conduction offset": {"bar": "missed, with a mean error in a change of 0.70 eV, against a bar of 0.35 and 1.42 for predicting no change", "least_change_taken_as_resolved": "0.95 eV"}}}, "known_limit": "Where our DFT code holds a lanthanide's 4f shell in the core, it uses pslibrary's PAW files with an added f projector. That projector was set by agreement with VASP, so a repeat in VASP isn't wholly independent. Our DFT code often warns that a k-mesh, which is shifted off Γ, lacks the crystal's symmetry. For 107 bulk crystals with that warning, the HSE06 gaps were within 0.1 eV of VASP's. Its effect on the slabs is untested.", "warnings": ["The 4f electrons of Er are held in the core, as for a trivalent atom, by pslibrary's PAW files with an added f projector that was set by agreement with VASP.", "Nothing tests how far the two crystals would react in time, or whether this interface could be grown. Other faces, endings or oxygen contents can give very different values."], "caution": "Some of these results are doubtful; see the notes after them.", "substrate": {"formula": "SrMoO4", "space_group": "I4_1/a", "lattice_lengths_A": [5.392, 5.392, 11.893], "face": "(112)", "cells_in_the_ending": 1, "outer_planes_before_relaxing": "O, O₂ at 1.0 Å, Sr₂Mo₂O at 1.7 Å, O at 2.0 Å (the cut goes through a plane of O₂, and leaves it partly filled, with O)", "on_the_relaxed_bare_face": "each element's outermost atom lies at a depth of 0.0 Å for O, 1.7 Å for Mo and 1.7 Å for Sr", "hse06_gap_eV": 5.18, "r2scan_rvv10_gap_without_spin_orbit_coupling_eV": 4.1, "spin_orbit_coupling_included": true, "bare_ionisation_energy_eV": 8.28, "bare_electron_affinity_eV": 3.1}, "film": {"formula": "RbErS2", "space_group": "R-3m", "lattice_lengths_A": [3.999, 3.999, 22.825], "face": "(0001)", "cells_in_the_ending": 2, "outer_planes_before_relaxing": "Rb, S₂ at 2.3 Å", "on_the_relaxed_bare_face": "each element's outermost atom lies at a depth of 0.0 Å for Rb, 2.0 Å for S and 3.5 Å for Er", "note": "The lattice lengths are the unstrained crystal's, and the bare levels the strained film's.", "hse06_gap_eV": 3.16, "r2scan_rvv10_gap_without_spin_orbit_coupling_eV": 2.63, "spin_orbit_coupling_included": true, "bare_ionisation_energy_eV": 1.93, "bare_electron_affinity_eV": -1.23}, "fit": "4 cells of RbErS₂(0001) on 1 of SrMoO₄(112), with [1-100] along [11-1], in 53.9 Å² and 120 atoms; the film is strained by +2.0% and −4.7% in the plane and +1.0% along its normal", "values": {"valence_offset_eV": 4.44, "conduction_offset_eV": 2.43, "work_of_separation_J_per_m2": 0.26, "shortest_distance_across_A": 2.97, "interface_dipole_eV": -1.91, "alignment": "staggered (type II), with the lower conduction edge in SrMoO₄ and the higher valence edge in RbErS₂"}, "standard_errors": {}, "definitions": {"valence_offset_eV": "The film's valence edge less the substrate's.", "conduction_offset_eV": "The film's conduction edge less the substrate's.", "work_of_separation_J_per_m2": "The energy to part the interface into two relaxed slabs, with the film still strained.", "shortest_distance_across_A": "The shortest distance between an atom of the substrate and one of the film.", "interface_dipole_eV": "How far joining raises the film's levels against the substrate's, from where a common vacuum level puts them."}, "search": ["the learned potential PET-MAD, with D3's dispersion, relaxed 32 placings, and has a work of separation of 0.50 J/m² for this one", "SrMoO₄ ends, before relaxing and in one cell of its face, in O, O₂ at 1.0 Å, Sr₂Mo₂O at 1.7 Å, O at 2.0 Å (the cut goes through a plane of O₂, and leaves it partly filled, with O)", "RbErS₂(0001) is made neutral by a partly filled outer plane, and ends, before relaxing and in 2 cells of its face, in Rb, S₂ at 2.3 Å", "the potential has no spin, and was given Y in place of Er"], "other_endings": [], "bonding": "shortest distance across 2.97 Å (Rb–O, the film's atom first); contacts within 1.17 times their covalent radii and 0.7 Å of both atoms' shortest: Rb–O 5.6 per nm² at 2.97–3.29 Å", "structure": {"cell_A": [[7.064, 0.0, 0.0], [0.0, 7.625, 0.0], [0.0, 0.0, 57.6]], "symbols": "O O O O Sr Sr Mo Mo O O O O O O O O Sr Sr Mo Mo O O O O O O O O Sr Sr Mo Mo O O O O O O O O Sr Sr Mo Mo O O O O O O O O Sr Sr Mo Mo O O O O O O O O Sr Sr Mo Mo O O O O Rb S S Er Er S S Rb Rb S S Er Er S S Rb Rb S S Er Er S S Rb Rb S S Er Er S S Rb Rb S S Er Er S S Rb Rb S S Er Er S S Rb", "substrate_atoms": 72, "positions_from_the_learned_potential_A": [[0.52, 5.96, 6.94], [4.36, 6.23, 7.78], [2.21, 0.47, 8.01], [4.84, 1.51, 8.25], [0.23, 1.75, 8.74], [3.95, 3.9, 8.7], [0.32, 5.65, 8.6], [3.81, 0.07, 8.59], [6.39, 4.14, 8.72], [1.91, 5.22, 9.3], [6.71, 7.09, 9.44], [2.4, 2.35, 10.09], [3.79, 7.34, 10.35], [6.49, 2.35, 11.01], [4.32, 4.21, 11.15], [6.93, 5.22, 11.61], [2.37, 5.75, 11.8], [5.88, 7.59, 11.82], [2.37, 1.93, 11.81], [5.9, 3.8, 11.84], [1.34, 0.49, 12.01], [3.97, 1.57, 12.51], [1.73, 3.34, 12.67], [4.47, 6.08, 13.31], [5.85, 3.45, 13.57], [1.52, 6.19, 14.21], [6.35, 0.36, 14.36], [1.91, 1.44, 14.82], [4.42, 1.91, 15.04], [0.89, 3.81, 15.04], [4.42, 5.72, 15.04], [0.89, 0.0, 15.04], [3.4, 4.28, 15.27], [6.02, 5.36, 15.73], [3.79, 7.16, 15.88], [6.53, 2.27, 16.52], [0.84, 7.26, 16.78], [3.58, 2.37, 17.42], [1.35, 4.17, 17.57], [3.97, 5.25, 18.03], [6.48, 5.72, 18.25], [2.95, 0.0, 18.25], [6.48, 1.91, 18.25], [2.95, 3.81, 18.25], [5.46, 0.47, 18.48], [1.02, 1.55, 18.94], [5.85, 3.34, 19.09], [1.52, 6.08, 19.72], [2.9, 3.45, 19.99], [5.65, 6.19, 20.67], [3.41, 0.36, 20.82], [6.03, 1.42, 21.39], [1.49, 1.96, 21.43], [5.0, 3.78, 21.45], [1.48, 5.72, 21.44], [4.99, 7.6, 21.5], [0.44, 4.33, 21.75], [3.06, 5.3, 22.15], [0.94, 7.18, 22.3], [3.54, 2.24, 23.05], [4.94, 7.18, 23.24], [0.68, 2.49, 23.92], [5.45, 4.31, 24.09], [0.96, 5.43, 24.74], [3.4, 5.65, 24.54], [0.01, 0.18, 24.45], [3.53, 1.87, 24.8], [7.05, 3.9, 24.77], [2.47, 0.44, 25.18], [5.13, 1.43, 25.37], [2.99, 3.32, 25.66], [6.9, 3.51, 26.44], [1.12, 1.62, 50.66], [5.92, 1.62, 48.57], [2.37, 3.53, 48.59], [3.61, 1.62, 47.1], [0.04, 3.52, 47.04], [1.28, 1.62, 45.54], [4.78, 3.53, 45.54], [2.5, 3.53, 43.22], [6.04, 1.62, 43.22], [0.13, 3.53, 40.86], [3.66, 1.62, 40.86], [4.86, 3.53, 39.38], [1.33, 1.62, 39.38], [2.53, 3.53, 37.89], [6.06, 1.62, 37.89], [3.68, 1.62, 35.53], [0.15, 3.53, 35.53], [1.4, 1.61, 33.29], [4.96, 3.53, 33.28], [6.12, 1.61, 31.69], [2.64, 3.52, 31.76], [3.82, 1.62, 30.25], [0.32, 3.52, 30.28], [1.57, 1.69, 28.06], [1.12, 5.43, 50.66], [5.92, 5.43, 48.57], [2.37, 7.34, 48.59], [3.61, 5.43, 47.1], [0.04, 7.34, 47.04], [1.28, 5.43, 45.54], [4.78, 7.34, 45.54], [2.5, 7.34, 43.22], [6.04, 5.43, 43.22], [0.13, 7.34, 40.86], [3.66, 5.43, 40.86], [4.86, 7.34, 39.38], [1.33, 5.43, 39.38], [2.53, 7.34, 37.89], [6.06, 5.43, 37.89], [3.68, 5.43, 35.53], [0.15, 7.34, 35.53], [1.39, 5.44, 33.29], [4.95, 7.34, 33.28], [6.12, 5.43, 31.68], [2.62, 7.33, 31.73], [3.81, 5.43, 30.24], [0.31, 7.34, 30.22], [1.46, 5.36, 28.07]], "relaxed_positions_A": [[0.52, 5.96, 6.94], [4.36, 6.23, 7.78], [2.21, 0.47, 8.01], [4.84, 1.51, 8.25], [0.23, 1.75, 8.74], [3.95, 3.9, 8.7], [0.32, 5.65, 8.6], [3.81, 0.07, 8.59], [6.39, 4.14, 8.72], [1.91, 5.22, 9.3], [6.71, 7.09, 9.44], [2.4, 2.35, 10.09], [3.79, 7.34, 10.35], [6.49, 2.35, 11.01], [4.32, 4.21, 11.15], [6.93, 5.22, 11.61], [2.37, 5.75, 11.8], [5.88, 7.59, 11.82], [2.37, 1.93, 11.81], [5.9, 3.8, 11.84], [1.34, 0.49, 12.01], [3.97, 1.57, 12.51], [1.73, 3.34, 12.67], [4.47, 6.08, 13.31], [5.85, 3.45, 13.57], [1.52, 6.19, 14.21], [6.35, 0.36, 14.36], [1.91, 1.44, 14.82], [4.42, 1.91, 15.04], [0.89, 3.81, 15.04], [4.42, 5.72, 15.04], [0.89, 0.0, 15.04], [3.4, 4.28, 15.27], [6.02, 5.36, 15.73], [3.79, 7.16, 15.88], [6.53, 2.27, 16.52], [0.84, 7.26, 16.78], [3.58, 2.37, 17.42], [1.35, 4.17, 17.57], [3.97, 5.25, 18.03], [6.48, 5.72, 18.25], [2.95, 0.0, 18.25], [6.48, 1.91, 18.25], [2.95, 3.81, 18.25], [5.46, 0.47, 18.48], [1.02, 1.55, 18.94], [5.85, 3.34, 19.09], [1.52, 6.08, 19.72], [2.9, 3.45, 19.99], [5.64, 6.19, 20.65], [3.4, 0.35, 20.79], [6.02, 1.42, 21.32], [1.49, 1.94, 21.46], [5.01, 3.79, 21.5], [1.48, 5.73, 21.46], [4.99, 7.6, 21.49], [0.44, 4.31, 21.73], [3.06, 5.31, 22.18], [0.91, 7.19, 22.31], [3.55, 2.23, 22.99], [4.95, 7.18, 23.23], [0.69, 2.44, 23.86], [5.47, 4.31, 24.06], [0.99, 5.4, 24.67], [3.44, 5.65, 24.6], [0.05, 0.14, 24.52], [3.55, 1.87, 24.74], [7.08, 3.87, 24.72], [2.52, 0.43, 25.13], [5.17, 1.48, 25.27], [2.99, 3.3, 25.6], [6.94, 3.5, 26.38], [1.12, 1.62, 50.65], [5.92, 1.62, 48.56], [2.37, 3.52, 48.58], [3.61, 1.62, 47.09], [0.04, 3.52, 47.03], [1.28, 1.62, 45.53], [4.78, 3.52, 45.53], [2.5, 3.52, 43.21], [6.04, 1.62, 43.21], [0.13, 3.52, 40.85], [3.66, 1.62, 40.85], [4.86, 3.52, 39.37], [1.33, 1.62, 39.37], [2.53, 3.52, 37.88], [6.06, 1.62, 37.88], [3.68, 1.62, 35.52], [0.15, 3.52, 35.52], [1.38, 1.61, 33.18], [4.94, 3.53, 33.18], [6.11, 1.61, 31.66], [2.62, 3.52, 31.72], [3.81, 1.62, 30.23], [0.3, 3.52, 30.25], [1.57, 1.7, 28.09], [1.12, 5.43, 50.65], [5.92, 5.43, 48.56], [2.37, 7.34, 48.58], [3.61, 5.43, 47.09], [0.04, 7.33, 47.03], [1.28, 5.43, 45.53], [4.78, 7.34, 45.53], [2.5, 7.34, 43.21], [6.04, 5.43, 43.21], [0.13, 7.34, 40.85], [3.66, 5.43, 40.85], [4.86, 7.34, 39.37], [1.33, 5.43, 39.37], [2.53, 7.34, 37.88], [6.06, 5.43, 37.88], [3.68, 5.43, 35.52], [0.15, 7.34, 35.52], [1.38, 5.44, 33.18], [4.93, 7.33, 33.17], [6.11, 5.43, 31.65], [2.61, 7.34, 31.69], [3.8, 5.43, 30.19], [0.29, 7.34, 30.18], [1.46, 5.34, 28.11]], "largest_force_eV_per_A": 0.053}, "notes_on_the_results": {"warnings": ["SrMoO₄'s bare levels, and so the dipole, are those of its partly filled plane, and may be far from a real surface's. So may the line-up, where the crystals hardly bond.", "Alone, the slab of RbErS₂ has states deep in its gap, as a face that isn't fully reconstructed does. Its bare levels, the dipole and the work may therefore be far from a real surface's, and so may the line-up where the crystals hardly bond."]}, "run_times": ["structure search with the learned potential PET-MAD and D3 (120 atoms): 260 s on 16 vCPUs (AMD EPYC).", "r²SCAN+rVV10 potentials and edges of a bulk crystal in our DFT code, 2 runs (4 to 12 atoms): 10 to 11 s each on 16 vCPUs (Intel Xeon).", "HSE06 band edges of a bulk crystal in our DFT code (12 atoms): 11 s on 16 vCPUs (AMD EPYC).", "HSE06 band edges of a bulk crystal in our DFT code (4 atoms): 19 s on 16 vCPUs (AMD EPYC).", "r²SCAN+rVV10 relaxation of a slab in our DFT code, 3 runs (48 to 120 atoms): 37 to 240 s each on 16 vCPUs (AMD EPYC).", "r²SCAN+rVV10 single point of a slab in our DFT code, 3 runs (48 to 120 atoms): 44 to 286 s each on 16 vCPUs (AMD EPYC, Intel Xeon)."]}